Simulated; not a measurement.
{"series": "The size of Ni on a site of B in crystals with a gap, at the charge -1", "what_changes": "the host", "about": "These values are gathered from the members' own records, and the series may have further members that aren't given here. A pair of members is compared in the methods that have both. The methods disagree on it if two put it in opposite orders, each by more than any stated margin, and it's otherwise too close to tell if one is within that margin. Signs are counted likewise. A percentage is null where the mean size is within the margin. Agreement between methods doesn't show that they're right.", "quantities": [{"quantity": "the relaxation volume with the Fermi level tied to the valence band's edge, in Å³", "methods_and_checks": ["Plane-wave PAW DFT, from supercells' stresses, with each method on its own lattice. Against measurements, and as a share of their mean size, HSE06 missed the volumes of 12 dopants in Si, Ge, GaAs and diamond by 20% on average, the pressure shifts of 16 levels in Si, Ge, GaAs and InP by 19%, and the traceless dipoles of 6 defects in Si and diamond by 26%, with every clear sign right. Most of those levels' shifts are largely the band's own. No other host was checked, and so no oxide or nitride."], "members": [{"member": "zinc-blende BAs", "HSE06": 11.2, "DD-r²SCAN": 10.8, "r²SCAN": 10.2}, {"member": "zinc-blende BN", "HSE06": 9.5, "DD-r²SCAN": 9.7, "r²SCAN": 9.4}], "agreement": {"margin": 0.7, "all methods": {"on_each_member's_sign": {"agree": 2, "disagree": 0}, "on_each_pair's_order": {"agree": 1, "disagree": 0}}, "DD-r²SCAN against HSE06": {"on_each_member's_sign": {"agree": 2, "disagree": 0}, "on_each_pair's_order": {"agree": 1, "disagree": 0}, "mean_difference": -0.1, "mean_absolute_difference_as_percent_of_the_mean_size": 2.9, "mean_absolute_difference_in_changes_between_members_as_percent_of_their_mean_size": 35.3}, "r²SCAN against HSE06": {"on_each_member's_sign": {"agree": 2, "disagree": 0}, "on_each_pair's_order": {"agree": 1, "disagree": 0}, "mean_difference": -0.55, "mean_absolute_difference_as_percent_of_the_mean_size": 5.3, "mean_absolute_difference_in_changes_between_members_as_percent_of_their_mean_size": 52.9}}}]}